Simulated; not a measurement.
{"formula": "Au4In3Si", "space_group": "Pmm2", "property": "orbital make-up of the electronic states", "method": {"name": "r²SCAN, with Löwdin's projections of the states", "program": "our DFT code", "known_error": "In our tests on 61 crystals, our DFT code and VASP agreed within 0.05 eV on a centre and 1 point on a share nine times in ten, but another choice of orbitals often changes a share by 10 to 60% of itself, and typically moves a centre by 0.1 eV, or by 0.3 for an early metal's d and 0.7 for a metal's p."}, "notes": ["Our DFT code projects the states on free atoms' orbitals, made orthogonal by Löwdin's method, and our own script averages over energy, so counts and shares are approximate.", "A shell's centre is the mean energy of the middle 80% of its filled states, over all its element's atoms, and its marks are the means around their 10% and 90% points. Its count includes its share of the bonds, so a formally empty shell has one too.", "Energies are from the Fermi level, and states are counted down to −12 eV, or −17 for In 5s, In 5p and Si 3p. A shell may have gaps between its marks, so its centre is a mean and needn't be a level. Weight in a distant band can pull a mark far out, and the centre too.", "Densities of states are of both spins, and are converged to about 5%, except beside narrow peaks and in dips. Those at the Fermi level are averaged over about 0.1 eV, so beside a steep edge they take in its tail.", "The rest of the states lies in shells that aren't named, such as most elements' outer s, or in no orbital, as between the atoms. Most metals' empty p shells aren't projected on, so their neighbours' counts and shares take in part of that weight.", "These states are calculated without spin–orbit coupling, which would split Au 5d and In 5p."], "structure": {"cell": {"a": 3.657, "b": 4.16, "c": 10.579}, "sites": [["Au", "1a", 0, 0, 0], ["Au", "1b", 0, 0.5, 0.184], ["Au", "1c", 0.5, 0, 0.5204], ["Au", "1d", 0.5, 0.5, 0.7205], ["In", "1a", 0, 0, 0.7444], ["In", "1b", 0, 0.5, 0.4526], ["In", "1c", 0.5, 0, 0.2519], ["Si", "1d", 0.5, 0.5, 0.9621]], "relaxed_in": "r²SCAN", "starting_structure": "a guess, made by putting other elements into another crystal's structure, and relaxing or resizing it with learned potentials"}, "values": {"filled_shells": {"Au 5d": {"electrons_per_atom": 9.6, "centre_eV": -5.1, "lower_mark_eV": -6.4, "upper_mark_eV": -3.7}, "In 5s": {"electrons_per_atom": 1.3, "centre_eV": -5.38, "lower_mark_eV": -8.8, "upper_mark_eV": -1.0}, "In 5p": {"electrons_per_atom": 2.0, "centre_eV": -4.09, "lower_mark_eV": -8.2, "upper_mark_eV": -0.7}, "Si 3p": {"electrons_per_atom": 2.7, "centre_eV": -3.71, "lower_mark_eV": -7.1, "upper_mark_eV": -0.6}}, "states_at_the_fermi_level_per_eV_per_atom": 0.28, "mean_states_per_eV_per_atom_in_ranges_from_the_fermi_level": {"−1.5 to 0 eV": 0.34, "−0.3 to 0 eV": 0.29, "0 to 0.3 eV": 0.29, "0 to 1.5 eV": 0.34}, "shares_at_the_fermi_level_percent": {"In 5p": 36, "Si 3p": 21, "In 5s": 13, "Au 5d": 12, "the rest": 19}, "states_at_the_fermi_level_per_eV_per_atom_of_its_element": {"Au 5d": 0.07, "In 5s": 0.098, "In 5p": 0.27, "Si 3p": 0.46}}, "ground_state": {"method": "r²SCAN", "program": "our DFT code", "energy_above_hull_meV_per_atom": 106, "magnetic_order": "none"}, "notes_on_the_results": {"notes": ["Within 1.5 eV of the Fermi level the density of states, per eV and atom and averaged over about 0.1 eV, is highest (0.41) at the upper end of that range. Within 1.5 eV of the Fermi level it is lowest (0.28) at the Fermi level."]}, "run_times": {"this_property": ["Our DFT code, r²SCAN single point with density of states (8 atoms, 360 k-points, 2,016-point k-mesh for the density of states): 68 s on 16 vCPUs (Intel Xeon)."]}}